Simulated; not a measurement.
{"material": "C2/m Ga₄GeO₈(001) on P-4m2 AlInAs₂(100) [zincblende (110)]", "family": "junctions of semiconductors and insulators", "design": {"substrate": "AlInAs2", "film": "Ga4GeO8", "fit": 1}, "method": "One abrupt interface between two stoichiometric slabs in vacuum, at 0 K, with the film strained to the substrate. Indices are on the axes of each space group's standard setting. Each crystal was relaxed beforehand in r²SCAN+rVV10 in VASP. The learned potential PET-MAD ranked its faces and endings, and with D3 chose the arrangement, and but for magnetic metals and some other magnets set the film's thinning and inner displacements and each slab's far face, which DFT holds as they are. r²SCAN+rVV10 in our DFT code (PAW, 480 eV, dipole correction) relaxed up to 6 Å on each side of the interface, and the same atoms of each slab alone, for up to three pairs of endings. The values are those of the pair with the highest work of separation less the cost of its two cuts, which is the potential's less what the bare slabs gain in DFT. Band edges are those of the unstrained bulk crystals in HSE06, plus any spin–orbit shift from r²SCAN in VASP, lined up by the atoms' potentials in each slab's middle, and followed to the interface along any field there.", "check_against_measurements": {"summary": "The valence offsets were compared with published measurements on 103 pairs, whatever face was measured, and the conduction offsets on 40, many of them derived from measured gaps. They were 0.91 and 0.93 eV off (root mean square). Half of the valence offsets were within 0.38 eV, but 19 missed by over 1 eV, and the worst by 3.9 eV. Sorted afterwards, those with a face that is said to be made neutral by a partly filled plane, or with a warning of a field, did no better than predicting no change, and those with a gap of over 6 eV were about 1.2 eV off. The work and the dipole are unchecked. About a fifth of the library was added after this comparison: most of its magnets, ordered alloys and semimetals, every crystal of over 24 atoms, and those with Pr, Nd or a noble gas.", "properties": {"valence offset": {"bar": "missed, with a mean error in a change of 0.92 eV, against a bar of 0.35 and 1.76 for predicting no change", "least_change_taken_as_resolved": "0.95 eV"}, "conduction offset": {"bar": "missed, with a mean error in a change of 0.70 eV, against a bar of 0.35 and 1.42 for predicting no change", "least_change_taken_as_resolved": "0.95 eV"}}}, "known_limit": "Our DFT code often warns that a k-mesh, which is shifted off Γ, lacks the crystal's symmetry. For 107 bulk crystals with that warning, the HSE06 gaps were within 0.1 eV of VASP's. Its effect on the slabs is untested.", "warnings": ["Under this face, AlInAs₂'s ordered cell has planes with unlike shares of In and Al, where a random alloy's are alike. So its bare levels and the values belong to this ordering and ending, and needn't be the alloy's.", "AlInAs₂ is a small ordered cell, which stands for a crystal whose mixed atoms are usually disordered. Its gap and band edges may differ from a random one's by a few tenths of an eV.", "Nothing tests how far the two crystals would react in time, or whether this interface could be grown. Other faces, endings or oxygen contents can give very different values."], "caution": "Some of these results are doubtful; see the notes after them.", "substrate": {"formula": "AlInAs2", "space_group": "P-4m2", "lattice_lengths_A": [4.14, 4.14, 5.898], "face": "(100)", "cells_in_the_ending": 1, "outer_planes_before_relaxing": "AlAs, InAs at 2.1 Å", "on_the_relaxed_bare_face": "each element's outermost atom lies at a depth of 0.0 Å for As, 0.8 Å for Al and 2.2 Å for In", "hse06_gap_eV": 1.4, "r2scan_rvv10_gap_without_spin_orbit_coupling_eV": 1.22, "spin_orbit_coupling_included": true, "bare_ionisation_energy_eV": 5.45, "bare_electron_affinity_eV": 4.05}, "film": {"formula": "Ga4GeO8", "space_group": "C2/m", "lattice_lengths_A": [12.183, 3.007, 9.402], "face": "(001)", "cells_in_the_ending": 1, "outer_planes_before_relaxing": "O, Ga at 0.8 Å, GaO at 1.3 Å, O at 1.9 Å", "on_the_relaxed_bare_face": "each element's outermost atom lies at a depth of 0.0 Å for O, 0.9 Å for Ga and 3.5 Å for Ge", "note": "The lattice lengths are the unstrained crystal's, and the bare levels the strained film's.", "hse06_gap_eV": 4.25, "r2scan_rvv10_gap_without_spin_orbit_coupling_eV": 3.02, "spin_orbit_coupling_included": true, "bare_ionisation_energy_eV": 9.03, "bare_electron_affinity_eV": 4.78}, "fit": "4 cells of Ga₄GeO₈(001) on 3 of AlInAs₂(100), with [010] along [001], in 73.3 Å² and 228 atoms; the film is strained by +1.9% and −1.9% in the plane and +0.1% along its normal", "values": {"valence_offset_eV": -3.26, "conduction_offset_eV": -0.41, "work_of_separation_J_per_m2": 1.29, "shortest_distance_across_A": 1.74, "interface_dipole_eV": 0.32, "alignment": "staggered (type II), with the lower conduction edge in Ga₄GeO₈ and the higher valence edge in AlInAs₂"}, "standard_errors": {}, "definitions": {"valence_offset_eV": "The film's valence edge less the substrate's.", "conduction_offset_eV": "The film's conduction edge less the substrate's.", "work_of_separation_J_per_m2": "The energy to part the interface into two relaxed slabs, with the film still strained.", "shortest_distance_across_A": "The shortest distance between an atom of the substrate and one of the film.", "interface_dipole_eV": "How far joining raises the film's levels against the substrate's, from where a common vacuum level puts them."}, "search": ["the learned potential PET-MAD, with D3's dispersion, relaxed 32 placings of 2 pairs of endings, and has a work of separation of 1.30 J/m² for this one", "AlInAs₂ ends, before relaxing and in one cell of its face, in AlAs, InAs at 2.1 Å", "Ga₄GeO₈ ends, before relaxing and in one cell of its face, in O, Ga at 0.8 Å, GaO at 1.3 Å, O at 1.9 Å", "AlInAs₂'s indices are on its ordered cell's axes, and its (100) is the (110) face of its parent zincblende"], "other_endings": ["in the same DFT with AlInAs₂ ending in InAs, AlAs at 2.1 Å, which ranks 0.75 J/m² behind: valence offset −3.17 eV, conduction offset −0.32 eV, dipole +0.52 eV and work of separation 0.55 J/m², with a bare ionisation energy of 5.33 eV for AlInAs₂ and O–As nearest across (its joined cell's furthest atom, of O, moved 0.55 Å)"], "bonding": "shortest distance across 1.74 Å (O–Al, the film's atom first); contacts within 1.17 times their covalent radii and 0.7 Å of both atoms' shortest: O–Al 6.8 per nm² at 1.74–1.92 Å, O–As 1.4 per nm² at 1.89 Å, Ga–As 4.1 per nm² at 2.41–2.47 Å", "structure": {"cell_A": [[0.0, 5.898, 0.0], [-12.419, 0.0, 0.0], [0.0, 0.0, 60.48]], "symbols": "In As Al As In As Al As In As Al As In As Al As In As Al As In As Al As In As Al As In As Al As In As Al As In As Al As In As Al As In As Al As In As Al As In As Al As In As Al As In As Al As In As Al As In As Al As O Ga O Ga O O Ge O O Ga O Ga O O Ga O Ga O O Ge O O Ga O Ga O O Ga O Ga O O Ge O O Ga O Ga O O Ga O Ga O O Ge O O Ga O Ga O O Ga O Ga O O Ge O O Ga O Ga O O Ga O Ga O O Ge O O Ga O Ga O O Ga O Ga O O Ge O O Ga O Ga O O Ga O Ga O O Ge O O Ga O Ga O O Ga O Ga O O Ge O O Ga O Ga O O Ga O Ga O O Ge O O Ga O Ga O O Ga O Ga O O Ge O O Ga O Ga O O Ga O Ga O O Ge O O Ga O Ga O", "substrate_atoms": 72, "positions_from_the_learned_potential_A": [[-8.28, 5.46, 7.55], [-6.21, 4.08, 6.9], [-6.21, 2.95, 9.08], [-8.28, 1.6, 9.14], [-8.28, 5.88, 11.24], [-6.21, 4.27, 11.2], [-6.21, 2.95, 13.28], [-8.28, 1.6, 13.28], [-8.28, 0.0, 15.35], [-6.21, 4.3, 15.35], [-6.21, 2.95, 17.42], [-8.28, 1.6, 17.42], [-8.28, 0.0, 19.49], [-6.21, 4.3, 19.49], [-6.21, 2.95, 21.56], [-8.28, 1.6, 21.56], [-8.28, 0.0, 23.63], [-6.21, 4.3, 23.63], [-6.25, 2.93, 25.71], [-8.3, 1.59, 25.75], [-8.3, 5.78, 27.71], [-6.27, 4.1, 27.93], [-5.77, 2.5, 29.83], [-7.66, 1.05, 30.0], [-4.14, 5.46, 7.55], [-2.07, 4.08, 6.9], [-2.07, 2.95, 9.08], [-4.14, 1.6, 9.14], [-4.14, 5.88, 11.24], [-2.07, 4.27, 11.2], [-2.07, 2.95, 13.28], [-4.14, 1.6, 13.28], [-4.14, 0.0, 15.35], [-2.07, 4.3, 15.35], [-2.07, 2.95, 17.42], [-4.14, 1.6, 17.42], [-4.14, 0.0, 19.49], [-2.07, 4.3, 19.49], [-2.07, 2.95, 21.56], [-4.14, 1.6, 21.56], [-4.14, 0.0, 23.63], [-2.07, 4.3, 23.63], [-2.01, 2.91, 25.62], [-4.16, 1.65, 25.7], [-4.24, 5.6, 27.43], [-1.94, 4.51, 27.43], [-2.29, 3.31, 29.41], [-3.72, 1.41, 29.32], [-0.0, 5.46, 7.55], [-10.35, 4.08, 6.9], [-10.35, 2.95, 9.08], [-12.42, 1.6, 9.14], [-12.42, 5.88, 11.24], [-10.35, 4.27, 11.2], [-10.35, 2.95, 13.28], [0.0, 1.6, 13.28], [0.0, 0.0, 15.35], [-10.35, 4.3, 15.35], [-10.35, 2.95, 17.42], [0.0, 1.6, 17.42], [0.0, 0.0, 19.49], [-10.35, 4.3, 19.49], [-10.35, 2.95, 21.56], [0.0, 1.6, 21.56], [0.0, 0.0, 23.63], [-10.35, 4.3, 23.63], [-10.36, 2.98, 25.7], [-12.37, 1.62, 25.69], [-12.35, 0.27, 27.91], [-10.42, 4.32, 27.8], [-10.78, 3.67, 30.12], [-0.3, 2.08, 29.93], [-10.25, 5.59, 53.58], [-11.76, 5.58, 52.59], [-1.3, 5.58, 52.9], [-2.47, 4.1, 52.69], [-11.63, 4.11, 51.5], [-9.33, 5.58, 50.85], [-10.34, 4.1, 50.09], [-11.38, 5.58, 49.47], [-9.51, 4.1, 48.43], [-12.3, 5.6, 47.91], [-0.93, 4.12, 47.74], [-9.06, 5.58, 47.31], [-11.04, 5.58, 46.53], [-2.66, 5.58, 45.96], [-10.85, 4.1, 45.18], [-0.34, 4.08, 44.75], [-1.39, 5.55, 44.58], [-10.4, 5.58, 44.06], [-2.27, 5.57, 42.95], [-9.61, 5.57, 42.4], [-10.73, 4.1, 41.85], [-2.61, 4.1, 40.74], [-11.61, 4.12, 40.22], [-0.24, 5.6, 40.05], [-2.16, 5.58, 39.62], [-10.35, 4.1, 38.84], [-1.96, 4.1, 38.26], [-10.15, 5.58, 37.49], [-12.07, 5.55, 37.05], [-0.7, 4.08, 36.88], [-9.68, 4.1, 36.32], [-1.63, 4.09, 35.23], [-8.81, 1.13, 34.72], [-9.86, 5.53, 34.02], [-2.03, 5.62, 33.0], [-10.99, 5.49, 32.55], [-12.12, 4.05, 32.92], [-1.41, 4.07, 32.28], [-10.69, 5.26, 30.81], [-4.04, 4.12, 53.58], [-5.55, 4.11, 52.59], [-7.51, 4.1, 52.9], [-8.68, 2.63, 52.69], [-5.42, 2.63, 51.5], [-3.12, 4.1, 50.85], [-4.13, 2.63, 50.09], [-5.17, 4.11, 49.47], [-3.3, 2.63, 48.43], [-6.09, 4.12, 47.91], [-7.14, 2.65, 47.74], [-2.85, 4.1, 47.31], [-4.83, 4.1, 46.53], [-8.86, 4.1, 45.96], [-4.64, 2.63, 45.18], [-6.55, 2.6, 44.75], [-7.6, 4.08, 44.58], [-4.19, 4.1, 44.06], [-8.48, 4.1, 42.95], [-3.4, 4.1, 42.4], [-4.52, 2.63, 41.85], [-8.82, 2.63, 40.74], [-5.4, 2.65, 40.22], [-6.45, 4.12, 40.05], [-8.37, 4.1, 39.62], [-4.14, 2.63, 38.84], [-8.17, 2.63, 38.26], [-3.94, 4.1, 37.49], [-5.86, 4.08, 37.05], [-6.91, 2.6, 36.88], [-3.56, 2.63, 36.34], [-7.7, 2.64, 35.21], [-2.78, 5.58, 34.73], [-3.83, 4.08, 34.0], [-7.96, 4.08, 32.83], [-4.27, 4.2, 32.18], [-5.37, 2.78, 31.66], [-8.26, 2.54, 31.82], [-2.8, 4.1, 30.96], [-10.25, 2.64, 53.58], [-11.76, 2.63, 52.59], [-1.3, 2.63, 52.9], [-2.47, 1.15, 52.69], [-11.63, 1.16, 51.5], [-9.33, 2.63, 50.85], [-10.34, 1.15, 50.09], [-11.38, 2.63, 49.47], [-9.51, 1.15, 48.43], [-12.3, 2.65, 47.91], [-0.93, 1.17, 47.74], [-9.06, 2.63, 47.31], [-11.04, 2.63, 46.53], [-2.66, 2.63, 45.96], [-10.85, 1.15, 45.18], [-0.34, 1.13, 44.75], [-1.39, 2.6, 44.58], [-10.4, 2.63, 44.06], [-2.27, 2.62, 42.95], [-9.61, 2.62, 42.4], [-10.73, 1.16, 41.85], [-2.61, 1.15, 40.74], [-11.61, 1.17, 40.22], [-0.24, 2.65, 40.05], [-2.16, 2.63, 39.62], [-10.35, 1.15, 38.84], [-1.96, 1.15, 38.26], [-10.15, 2.63, 37.49], [-12.07, 2.6, 37.05], [-0.7, 1.13, 36.88], [-9.66, 1.13, 36.32], [-1.65, 1.14, 35.27], [-8.83, 4.09, 34.71], [-9.86, 2.61, 34.13], [-2.01, 2.53, 33.04], [-11.18, 2.5, 32.89], [-12.11, 0.98, 32.96], [-1.39, 1.15, 31.92], [-10.07, 2.67, 31.4], [-4.04, 1.17, 53.58], [-5.55, 1.16, 52.59], [-7.51, 1.16, 52.9], [-8.68, 5.58, 52.69], [-5.42, 5.58, 51.5], [-3.12, 1.15, 50.85], [-4.13, 5.58, 50.09], [-5.17, 1.16, 49.47], [-3.3, 5.57, 48.43], [-6.09, 1.17, 47.91], [-7.14, 5.6, 47.74], [-2.85, 1.15, 47.31], [-4.83, 1.15, 46.53], [-8.86, 1.15, 45.96], [-4.64, 5.58, 45.18], [-6.55, 5.55, 44.75], [-7.6, 1.13, 44.58], [-4.19, 1.15, 44.06], [-8.48, 1.15, 42.95], [-3.4, 1.15, 42.4], [-4.52, 5.58, 41.85], [-8.82, 5.57, 40.74], [-5.4, 5.6, 40.22], [-6.45, 1.17, 40.05], [-8.37, 1.15, 39.62], [-4.14, 5.58, 38.84], [-8.17, 5.58, 38.26], [-3.94, 1.15, 37.49], [-5.86, 1.13, 37.05], [-6.91, 5.55, 36.88], [-3.57, 5.57, 36.32], [-7.69, 5.54, 35.19], [-2.78, 2.61, 34.74], [-3.92, 1.19, 34.12], [-7.94, 1.16, 33.05], [-4.52, 1.26, 32.39], [-5.46, 5.59, 32.19], [-7.34, 5.62, 32.01], [-3.22, 1.01, 31.09]], "relaxed_positions_A": [[-8.28, 5.46, 7.55], [-6.21, 4.08, 6.9], [-6.21, 2.95, 9.08], [-8.28, 1.6, 9.14], [-8.28, 5.88, 11.24], [-6.21, 4.27, 11.2], [-6.21, 2.95, 13.28], [-8.28, 1.6, 13.28], [-8.28, 0.0, 15.35], [-6.21, 4.3, 15.35], [-6.21, 2.95, 17.42], [-8.28, 1.6, 17.42], [-8.28, 0.0, 19.49], [-6.21, 4.3, 19.49], [-6.21, 2.95, 21.56], [-8.28, 1.6, 21.56], [-8.28, 0.0, 23.63], [-6.21, 4.3, 23.63], [-6.25, 2.93, 25.72], [-8.3, 1.57, 25.76], [-8.32, 5.87, 27.85], [-6.3, 4.11, 27.92], [-5.32, 2.89, 29.97], [-7.32, 1.21, 29.96], [-4.14, 5.46, 7.55], [-2.07, 4.08, 6.9], [-2.07, 2.95, 9.08], [-4.14, 1.6, 9.14], [-4.14, 5.88, 11.24], [-2.07, 4.27, 11.2], [-2.07, 2.95, 13.28], [-4.14, 1.6, 13.28], [-4.14, 0.0, 15.35], [-2.07, 4.3, 15.35], [-2.07, 2.95, 17.42], [-4.14, 1.6, 17.42], [-4.14, 0.0, 19.49], [-2.07, 4.3, 19.49], [-2.07, 2.95, 21.56], [-4.14, 1.6, 21.56], [-4.14, 0.0, 23.63], [-2.07, 4.3, 23.63], [-2.01, 2.9, 25.66], [-4.16, 1.65, 25.68], [-4.27, 5.63, 27.46], [-1.98, 4.47, 27.49], [-2.36, 3.58, 29.68], [-3.58, 1.44, 29.25], [-0.0, 5.46, 7.55], [-10.35, 4.08, 6.9], [-10.35, 2.95, 9.08], [-12.42, 1.6, 9.14], [-12.42, 5.88, 11.24], [-10.35, 4.27, 11.2], [-10.35, 2.95, 13.28], [0.0, 1.6, 13.28], [0.0, 0.0, 15.35], [-10.35, 4.3, 15.35], [-10.35, 2.95, 17.42], [0.0, 1.6, 17.42], [0.0, 0.0, 19.49], [-10.35, 4.3, 19.49], [-10.35, 2.95, 21.56], [0.0, 1.6, 21.56], [0.0, 0.0, 23.63], [-10.35, 4.3, 23.63], [-10.35, 2.98, 25.71], [-12.37, 1.6, 25.69], [-12.4, 0.23, 27.93], [-10.41, 4.33, 27.79], [-10.79, 3.62, 30.11], [-0.35, 2.06, 29.83], [-10.18, 5.62, 53.48], [-11.69, 5.61, 52.49], [-1.23, 5.61, 52.8], [-2.4, 4.13, 52.59], [-11.56, 4.14, 51.4], [-9.27, 5.61, 50.75], [-10.27, 4.13, 49.99], [-11.32, 5.61, 49.37], [-9.44, 4.13, 48.33], [-12.24, 5.62, 47.81], [-0.86, 4.15, 47.64], [-8.99, 5.6, 47.21], [-10.97, 5.6, 46.43], [-2.59, 5.61, 45.86], [-10.78, 4.13, 45.08], [-0.28, 4.11, 44.64], [-1.32, 5.58, 44.47], [-10.33, 5.6, 43.96], [-2.2, 5.6, 42.85], [-9.54, 5.6, 42.3], [-10.66, 4.13, 41.75], [-2.54, 4.13, 40.64], [-11.54, 4.15, 40.12], [-0.17, 5.62, 39.95], [-2.09, 5.6, 39.52], [-10.28, 4.13, 38.74], [-1.9, 4.13, 38.16], [-10.09, 5.6, 37.39], [-12.0, 5.58, 36.95], [-0.63, 4.11, 36.78], [-9.61, 4.13, 36.27], [-1.56, 4.12, 35.18], [-8.81, 1.15, 34.63], [-9.87, 5.57, 34.02], [-2.07, 5.59, 32.92], [-11.01, 5.5, 32.54], [-12.11, 4.07, 32.96], [-1.28, 4.16, 31.93], [-10.55, 5.18, 30.84], [-3.97, 4.14, 53.48], [-5.48, 4.14, 52.49], [-7.44, 4.13, 52.8], [-8.61, 2.66, 52.59], [-5.35, 2.66, 51.4], [-3.06, 4.13, 50.75], [-4.06, 2.66, 49.99], [-5.11, 4.13, 49.37], [-3.23, 2.65, 48.33], [-6.03, 4.15, 47.81], [-7.07, 2.68, 47.64], [-2.78, 4.13, 47.21], [-4.76, 4.13, 46.43], [-8.8, 4.13, 45.86], [-4.57, 2.65, 45.08], [-6.49, 2.63, 44.64], [-7.53, 4.11, 44.47], [-4.12, 4.13, 43.96], [-8.41, 4.13, 42.85], [-3.33, 4.13, 42.3], [-4.46, 2.66, 41.75], [-8.75, 2.65, 40.64], [-5.33, 2.67, 40.12], [-6.38, 4.15, 39.95], [-8.3, 4.13, 39.52], [-4.07, 2.65, 38.74], [-8.11, 2.66, 38.16], [-3.88, 4.13, 37.39], [-5.79, 4.11, 36.95], [-6.84, 2.63, 36.78], [-3.45, 2.66, 36.28], [-7.67, 2.66, 35.14], [-2.7, 5.61, 34.63], [-3.81, 4.1, 34.06], [-8.03, 4.11, 32.76], [-4.42, 4.17, 32.31], [-5.49, 2.69, 31.87], [-8.25, 2.56, 31.73], [-3.94, 4.1, 30.5], [-10.18, 2.67, 53.48], [-11.69, 2.66, 52.49], [-1.23, 2.66, 52.8], [-2.4, 1.18, 52.59], [-11.56, 1.19, 51.4], [-9.27, 2.66, 50.75], [-10.27, 1.18, 49.99], [-11.32, 2.66, 49.37], [-9.44, 1.18, 48.33], [-12.24, 2.67, 47.81], [-0.86, 1.2, 47.64], [-8.99, 2.66, 47.21], [-10.97, 2.65, 46.43], [-2.59, 2.66, 45.86], [-10.78, 1.18, 45.08], [-0.28, 1.16, 44.64], [-1.32, 2.63, 44.47], [-10.33, 2.66, 43.96], [-2.2, 2.65, 42.85], [-9.54, 2.65, 42.3], [-10.66, 1.18, 41.75], [-2.54, 1.18, 40.64], [-11.54, 1.2, 40.12], [-0.17, 2.68, 39.95], [-2.09, 2.66, 39.52], [-10.28, 1.18, 38.74], [-1.9, 1.18, 38.16], [-10.09, 2.65, 37.39], [-12.0, 2.63, 36.95], [-0.63, 1.16, 36.78], [-9.6, 1.17, 36.28], [-1.56, 1.18, 35.18], [-8.81, 4.12, 34.6], [-9.88, 2.63, 34.12], [-2.03, 2.65, 32.88], [-11.18, 2.53, 32.84], [-12.11, 1.01, 32.91], [-1.4, 1.16, 31.87], [-10.06, 2.56, 31.34], [-3.97, 1.19, 53.48], [-5.48, 1.19, 52.49], [-7.44, 1.18, 52.8], [-8.61, 5.61, 52.59], [-5.35, 5.61, 51.4], [-3.06, 1.18, 50.75], [-4.06, 5.61, 49.99], [-5.11, 1.19, 49.37], [-3.23, 5.6, 48.33], [-6.03, 1.2, 47.81], [-7.07, 5.62, 47.64], [-2.78, 1.18, 47.21], [-4.76, 1.18, 46.43], [-8.8, 1.18, 45.86], [-4.57, 5.6, 45.08], [-6.49, 5.58, 44.64], [-7.53, 1.16, 44.47], [-4.12, 1.18, 43.96], [-8.41, 1.18, 42.85], [-3.33, 1.18, 42.3], [-4.46, 5.61, 41.75], [-8.75, 5.6, 40.64], [-5.33, 5.62, 40.12], [-6.38, 1.2, 39.95], [-8.3, 1.18, 39.52], [-4.07, 5.6, 38.74], [-8.11, 5.61, 38.16], [-3.88, 1.18, 37.39], [-5.79, 1.16, 36.95], [-6.84, 5.58, 36.78], [-3.47, 5.6, 36.27], [-7.67, 5.57, 35.13], [-2.69, 2.65, 34.62], [-3.83, 1.21, 34.1], [-8.01, 1.19, 32.99], [-4.53, 1.19, 32.39], [-5.56, 5.59, 32.45], [-7.37, 5.67, 31.95], [-3.25, 0.97, 31.06]], "largest_force_eV_per_A": 0.064}, "notes_on_the_results": {"warnings": ["The crystals have begun to react or mix, and the values include that. These atoms have lost at least half of their shortest bonds to their own crystal, and are bonded to the other: 2 O of Ga₄GeO₈ (from Ga to Al)."]}, "run_times": ["structure search with the learned potential PET-MAD and D3 (228 atoms): 811 s on 16 vCPUs (AMD EPYC).", "r²SCAN+rVV10 potentials and edges of a bulk crystal in our DFT code, 2 runs (4 to 13 atoms): 4 to 10 s each on 16 vCPUs (AMD EPYC, Intel Xeon).", "HSE06 band edges of a bulk crystal in our DFT code, 2 runs (4 to 13 atoms): 7 to 13 s each on 16 vCPUs (AMD EPYC, Intel Xeon).", "r²SCAN+rVV10 relaxation of a slab in our DFT code, 5 runs (72 to 228 atoms): 71 to 2,230 s each on 16 vCPUs (AMD EPYC, Intel Xeon).", "r²SCAN+rVV10 single point of a slab in our DFT code, 5 runs (72 to 228 atoms): 65 to 513 s each on 16 vCPUs (AMD EPYC, Intel Xeon)."]}